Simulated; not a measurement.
{"material": "P6/mmm LaGa₂(10-12) on P6₃/mmc SrIn₂P₂(10-10)", "family": "metals on semiconductors and insulators", "design": {"substrate": "SrIn2P2", "film": "LaGa2", "fit": 1}, "method": "One abrupt interface between two stoichiometric slabs in vacuum, at 0 K, with the film strained to the substrate. Indices are on the axes of each space group's standard setting. Each crystal was relaxed beforehand in r²SCAN+rVV10 in VASP. The learned potential PET-MAD ranked its faces and endings, and with D3 chose the arrangement, and but for magnetic metals and some other magnets set the film's thinning and inner displacements and each slab's far face, which DFT holds as they are. r²SCAN+rVV10 in our DFT code (PAW, 480 eV, dipole correction) relaxed up to 6 Å on each side of the interface, and the same atoms of each slab alone, for up to three pairs of endings. The values are those of the pair with the highest work of separation less the cost of its two cuts, which is the potential's less what the bare slabs gain in DFT. Band edges are those of the unstrained bulk crystals in HSE06, plus any spin–orbit shift from r²SCAN in VASP, lined up by the atoms' potentials in each slab's middle, and followed to the interface along any field there.", "check_against_measurements": {"summary": "The barriers were compared with published measurements on 249 pairs, whatever face was measured and with a pair's two barriers related by its measured gap, and were 0.45 eV off for electrons and 0.53 for holes (root mean square), with the largest misses on wide gaps. Their differences between two substrates under one metal beat predicting none, though for electrons only narrowly without the gaps of over 5 eV, but those between two metals on one substrate didn't: they were 0.44 eV off against 0.38, though 70% of those measured at 0.2 eV or more had the right sign. The works were compared with those of 62 pairs, mostly from liquid drops on ceramics or glass and then raised by 28% (the median by which the solid metals' calculated surface energies exceed their liquids' measured surface tensions), and were 0.76 J/m² too high on average, most of all on nitrides, SiC and diamond, and their differences were worse than predicting none (1.04 against 0.54 J/m²). The dipole is unchecked. Where two metals' barriers were calculated to differ by 0.65 eV or more, the measured difference was typically a third of that, so a ranking of metals is the calculation's, and may not hold in real contacts. The 25 electron barriers that were calculated at 0.6 eV or less, with 1.5 eV or more for holes, were 0.5 eV too low on average. About a fifth of the library was added after this comparison: most of its magnets, ordered alloys and semimetals, every crystal of over 24 atoms, and those with Pr, Nd or a noble gas. Eleven electron barriers with those metals, seven of them Cr's, were then 0.77 eV off, or 0.43 without Cr on BN, which was 2.2 eV too low. Three more were stopped unfinished.", "properties": {"electron barrier": {"bar": "missed, with an error in a change of substrate of 0.63 eV, against a bar of 0.40 and 1.31 for predicting no change", "least_change_taken_as_resolved": "0.65 eV"}, "hole barrier": {"bar": "missed, with an error in a change of substrate of 0.80 eV, against a bar of 0.40 and 1.71 for predicting no change", "least_change_taken_as_resolved": "0.8 eV"}}, "failed": {"a barrier's change between two metals on one substrate": "an error of 0.44 eV, against a bar of 0.40 and 0.38 for predicting no change", "work of separation": "an error in a change of 1.04 J/m², against a bar of 0.45 and 0.54 for predicting no change"}}, "known_limit": "Against measurements of liquid metals on crystals with a gap, this method's works of separation did worse than predicting no change. They are those of ideal, clean faces, and can be many times the measured ones, above all on diamond, SiC and nitrides.", "warnings": ["Nothing tests how far the two crystals would react in time, or whether this interface could be grown. Other faces, endings or oxygen contents can give very different values."], "caution": "Some of these results are doubtful; see the notes after them.", "substrate": {"formula": "SrIn2P2", "space_group": "P6_3/mmc", "lattice_lengths_A": [4.108, 4.108, 17.88], "face": "(10-10)", "cells_in_the_ending": 1, "outer_planes_before_relaxing": "In₂, P₂ at 1.2 Å, Sr₂ at 2.4 Å", "on_the_relaxed_bare_face": "each element's outermost atom lies at a depth of 0.0 Å for In, 0.5 Å for P and 1.8 Å for Sr", "hse06_gap_eV": 1.0, "r2scan_rvv10_gap_without_spin_orbit_coupling_eV": 0.78, "spin_orbit_coupling_included": true, "bare_ionisation_energy_eV": 3.14, "bare_electron_affinity_eV": 2.14}, "film": {"formula": "LaGa2", "space_group": "P6/mmm", "lattice_lengths_A": [4.283, 4.283, 4.457], "face": "(10-12)", "cells_in_the_ending": 1, "outer_planes_before_relaxing": "La, Ga at 0.6 Å, Ga at 1.3 Å, La at 1.9 Å", "on_the_relaxed_bare_face": "each element's outermost atom lies at a depth of 0.0 Å for La and 0.6 Å for Ga", "note": "The lattice lengths are the unstrained crystal's, and the bare levels the strained film's.", "bare_work_function_eV": 2.65}, "fit": "2 cells of LaGa₂(10-12) on 1 of SrIn₂P₂(10-10), with [1-210] along [1-210], in 73.4 Å² and 112 atoms; the film is strained by +3.3% and −4.1% in the plane and +0.6% along its normal", "values": {"electron_barrier_eV": 0.86, "hole_barrier_eV": 0.14, "work_of_separation_J_per_m2": 1.96, "shortest_distance_across_A": 2.42, "interface_dipole_eV": -0.35}, "standard_errors": {}, "definitions": {"electron_barrier_eV": "The substrate's conduction edge less the Fermi level.", "hole_barrier_eV": "The Fermi level less the substrate's valence edge.", "work_of_separation_J_per_m2": "The energy to part the interface into two relaxed slabs, with the film still strained.", "shortest_distance_across_A": "The shortest distance between an atom of the substrate and one of the film.", "interface_dipole_eV": "How far joining raises the film's levels against the substrate's, from where a common vacuum level puts them."}, "search": ["the learned potential PET-MAD, with D3's dispersion, relaxed 32 placings of 2 pairs of endings, and has a work of separation of 1.42 J/m² for this one", "SrIn₂P₂ ends, before relaxing and in one cell of its face, in In₂, P₂ at 1.2 Å, Sr₂ at 2.4 Å", "LaGa₂ ends, before relaxing and in one cell of its face, in La, Ga at 0.6 Å, Ga at 1.3 Å, La at 1.9 Å"], "other_endings": ["in the same DFT with LaGa₂ ending in Ga, Ga at 0.6 Å, La at 1.3 Å, Ga at 1.9 Å, which ranks 1.03 J/m² behind: electron barrier 1.26 eV, hole barrier −0.26 eV, dipole +0.73 eV and work of separation 0.92 J/m², with a bare work function of 4.14 eV for LaGa₂ and Ga–P nearest across (its joined cell's furthest atom, of Ga, moved 0.96 Å; less sure, for charge in r²SCAN's own bands, a negative barrier and states deep in a bare slab's gap)"], "bonding": "shortest distance across 2.42 Å (Ga–P, the film's atom first); contacts within 1.17 times their covalent radii and 0.7 Å of both atoms' shortest: Ga–P 2.7 per nm² at 2.42–2.58 Å, Ga–In 5.4 per nm² at 2.64–2.82 Å, La–P 10.9 per nm² at 2.92–3.57 Å, La–In 6.8 per nm² at 3.22–3.44 Å, Ga–Sr 1.4 per nm² at 3.29 Å", "structure": {"cell_A": [[4.108, 0.0, 0.0], [0.0, 17.88, 0.0], [0.0, 0.0, 51.2]], "symbols": "In In P P Sr Sr In In P P In In P P Sr Sr In In P P In In P P Sr Sr In In P P In In P P Sr Sr In In P P In In P P Sr Sr In In P P In In P P Sr Sr In In P P In In P P Sr Sr P P In In Ga Ga La Ga Ga La Ga Ga La Ga Ga La Ga Ga La Ga Ga La Ga Ga La Ga Ga La Ga Ga La Ga Ga La Ga Ga La Ga Ga La Ga Ga La Ga Ga La", "substrate_atoms": 70, "positions_from_the_learned_potential_A": [[0.0, 14.8, 6.56], [4.11, 12.04, 6.57], [2.05, 10.72, 7.22], [2.06, 16.11, 7.21], [4.11, 0.21, 8.45], [4.11, 8.73, 8.45], [2.05, 14.82, 9.64], [2.05, 12.02, 9.64], [2.05, 7.0, 9.58], [2.05, 1.94, 9.59], [4.11, 3.09, 10.7], [4.11, 5.86, 10.7], [4.1, 10.88, 10.77], [4.11, 15.95, 10.77], [2.05, 0.07, 11.97], [2.05, 8.86, 11.97], [4.11, 14.8, 13.16], [4.11, 12.02, 13.16], [4.11, 6.99, 13.16], [4.11, 1.95, 13.16], [2.05, 3.08, 14.34], [2.05, 5.86, 14.34], [2.05, 10.89, 14.34], [2.05, 15.93, 14.34], [0.0, 0.0, 15.53], [0.0, 8.94, 15.53], [2.05, 14.8, 16.72], [2.05, 12.02, 16.72], [2.05, 6.99, 16.72], [2.05, 1.95, 16.72], [0.0, 3.08, 17.9], [0.0, 5.86, 17.9], [0.0, 10.89, 17.9], [0.0, 15.93, 17.9], [2.05, 0.0, 19.09], [2.05, 8.94, 19.09], [4.11, 14.8, 20.27], [4.11, 12.02, 20.27], [4.11, 6.99, 20.27], [4.11, 1.95, 20.27], [2.05, 3.08, 21.46], [2.05, 5.86, 21.46], [2.05, 10.89, 21.46], [2.05, 15.93, 21.46], [0.0, 0.0, 22.65], [0.0, 8.94, 22.65], [2.05, 14.8, 23.83], [2.05, 12.02, 23.83], [2.05, 6.99, 23.83], [2.05, 1.95, 23.83], [0.0, 3.08, 25.02], [0.0, 5.86, 25.02], [0.0, 10.89, 25.02], [0.0, 15.93, 25.02], [2.09, 17.82, 26.13], [2.01, 8.99, 26.33], [0.16, 14.62, 27.33], [4.06, 11.88, 27.54], [4.0, 6.98, 27.49], [0.03, 1.97, 27.35], [2.1, 3.09, 28.56], [1.9, 5.91, 28.73], [1.99, 10.86, 28.77], [2.24, 15.74, 28.42], [0.23, 17.54, 29.29], [3.92, 9.04, 30.11], [1.41, 6.67, 31.23], [0.59, 15.57, 31.84], [2.62, 17.12, 31.86], [1.65, 1.99, 31.16], [0.94, 4.75, 44.64], [2.99, 3.52, 44.13], [2.99, 15.69, 43.87], [2.99, 1.17, 43.11], [0.93, 17.88, 42.49], [0.94, 3.25, 41.83], [0.93, 15.55, 41.49], [2.99, 14.55, 40.61], [2.99, 17.85, 39.99], [2.99, 3.41, 39.39], [0.93, 2.28, 38.74], [0.93, 14.61, 38.1], [0.92, 0.15, 37.5], [2.95, 16.78, 37.01], [3.05, 2.52, 36.29], [2.9, 14.72, 35.47], [1.03, 4.7, 34.94], [0.8, 16.93, 34.54], [1.04, 2.57, 33.74], [3.07, 1.25, 33.56], [3.29, 4.79, 32.19], [0.94, 13.69, 44.64], [2.99, 12.46, 44.13], [2.99, 6.75, 43.87], [2.99, 10.11, 43.11], [0.93, 8.94, 42.49], [0.94, 12.19, 41.83], [0.93, 6.61, 41.49], [2.99, 5.61, 40.61], [2.99, 8.91, 39.99], [2.99, 12.35, 39.39], [0.93, 11.22, 38.74], [0.93, 5.67, 38.1], [0.94, 8.99, 37.52], [3.0, 8.04, 36.6], [2.94, 11.31, 36.21], [3.07, 5.89, 35.37], [0.85, 13.46, 35.09], [1.0, 7.99, 33.95], [0.86, 11.46, 33.55], [2.94, 10.2, 33.19], [2.74, 13.58, 32.27]], "relaxed_positions_A": [[0.0, 14.8, 6.56], [4.11, 12.04, 6.57], [2.05, 10.72, 7.22], [2.06, 16.11, 7.21], [4.11, 0.21, 8.45], [4.11, 8.73, 8.45], [2.05, 14.82, 9.64], [2.05, 12.02, 9.64], [2.05, 7.0, 9.58], [2.05, 1.94, 9.59], [4.11, 3.09, 10.7], [4.11, 5.86, 10.7], [4.1, 10.88, 10.77], [4.11, 15.95, 10.77], [2.05, 0.07, 11.97], [2.05, 8.86, 11.97], [4.11, 14.8, 13.16], [4.11, 12.02, 13.16], [4.11, 6.99, 13.16], [4.11, 1.95, 13.16], [2.05, 3.08, 14.34], [2.05, 5.86, 14.34], [2.05, 10.89, 14.34], [2.05, 15.93, 14.34], [0.0, 0.0, 15.53], [0.0, 8.94, 15.53], [2.05, 14.8, 16.72], [2.05, 12.02, 16.72], [2.05, 6.99, 16.72], [2.05, 1.95, 16.72], [0.0, 3.08, 17.9], [0.0, 5.86, 17.9], [0.0, 10.89, 17.9], [0.0, 15.93, 17.9], [2.05, 0.0, 19.09], [2.05, 8.94, 19.09], [4.11, 14.8, 20.27], [4.11, 12.02, 20.27], [4.11, 6.99, 20.27], [4.11, 1.95, 20.27], [2.05, 3.08, 21.46], [2.05, 5.86, 21.46], [2.05, 10.89, 21.46], [2.05, 15.93, 21.46], [0.0, 0.0, 22.65], [0.0, 8.94, 22.65], [2.05, 14.8, 23.83], [2.05, 12.02, 23.83], [2.05, 6.99, 23.83], [2.05, 1.95, 23.83], [0.0, 3.08, 25.02], [0.0, 5.86, 25.02], [0.0, 10.89, 25.02], [0.0, 15.93, 25.02], [2.05, 17.85, 26.26], [2.04, 8.99, 26.27], [-0.02, 14.83, 27.34], [4.08, 12.0, 27.27], [4.09, 7.08, 27.4], [-0.01, 1.94, 27.41], [2.04, 3.14, 28.51], [2.03, 5.97, 28.6], [2.02, 11.12, 28.76], [2.04, 15.64, 28.77], [-0.04, 17.72, 29.84], [4.05, 8.96, 29.93], [1.99, 7.01, 31.04], [1.96, 14.0, 32.18], [4.01, 15.62, 32.59], [1.98, 2.19, 31.15], [1.96, 5.34, 44.39], [4.01, 4.1, 43.87], [4.01, 16.28, 43.61], [4.01, 1.75, 42.85], [1.95, 18.46, 42.24], [1.96, 3.83, 41.57], [1.95, 16.13, 41.24], [4.0, 15.14, 40.35], [4.01, 18.43, 39.73], [4.0, 3.99, 39.13], [1.95, 2.87, 38.48], [1.95, 15.2, 37.85], [1.95, 0.74, 37.22], [4.01, 17.5, 36.61], [4.01, 2.98, 35.97], [4.0, 15.32, 35.39], [1.96, 5.32, 34.65], [1.96, 17.68, 34.1], [1.96, 3.13, 33.62], [4.02, 1.77, 32.94], [4.02, 5.16, 32.01], [1.96, 14.28, 44.39], [4.01, 13.04, 43.87], [4.01, 7.34, 43.61], [4.01, 10.69, 42.85], [1.95, 9.52, 42.24], [1.96, 12.77, 41.57], [1.95, 7.19, 41.24], [4.0, 6.2, 40.35], [4.01, 9.49, 39.73], [4.0, 12.93, 39.13], [1.95, 11.81, 38.48], [1.95, 6.26, 37.85], [1.95, 9.61, 37.23], [4.01, 8.62, 36.38], [4.0, 11.87, 35.88], [4.01, 6.4, 35.26], [1.95, 14.08, 34.76], [1.96, 8.57, 33.71], [1.95, 11.85, 33.3], [4.01, 10.64, 32.76], [4.01, 13.09, 30.3]], "largest_force_eV_per_A": 0.031}, "notes_on_the_results": {"warnings": ["The slab of SrIn₂P₂ carries a field, by which its levels are put 0.28 eV lower at the interface than in its middle. The values are less sure for that.", "Alone, the slab of SrIn₂P₂ has states deep in its gap, as a face that isn't fully reconstructed does. Its bare levels, the dipole and the work may therefore be far from a real surface's, and so may the line-up where the crystals hardly bond.", "The joined cell has rearranged, moving an atom of P in SrIn₂P₂ by 6.0 Å and an atom of La in LaGa₂ by 2.1 Å, and another search could end elsewhere.", "The crystals have begun to react or mix, and the values include that. These atoms have lost at least half of their shortest bonds to their own crystal, and are bonded to the other: 1 P of SrIn₂P₂ (from In to La), 1 In of SrIn₂P₂ (from P to Ga) and 1 La of LaGa₂ (from Ga to P)."]}, "run_times": ["structure search with the learned potential PET-MAD and D3 (112 atoms): 345 s on 16 vCPUs (AMD EPYC).", "r²SCAN+rVV10 potentials and edges of a bulk crystal in our DFT code (10 atoms): 7 s on 16 vCPUs (Intel Xeon).", "HSE06 band edges of a bulk crystal in our DFT code (10 atoms): 7 s on 16 vCPUs (AMD EPYC).", "r²SCAN+rVV10 relaxation of a slab in our DFT code, 6 runs (42 to 112 atoms): 91 to 2,449 s each on 16 vCPUs (AMD EPYC, Intel Xeon).", "r²SCAN+rVV10 single point of a slab in our DFT code, 5 runs (42 to 112 atoms): 46 to 788 s each on 16 vCPUs (Intel Xeon)."]}